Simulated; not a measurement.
{"material": "P6₃/mmc Cr₂AlC(0001) on Pbam Bi₂Al₄O₉(010)", "family": "metals on semiconductors and insulators", "design": {"substrate": "Bi2Al4O9", "film": "Cr2AlC", "fit": 1}, "method": "One abrupt interface between two stoichiometric slabs in vacuum, at 0 K, with the film strained to the substrate. Indices are on the axes of each space group's standard setting. Each crystal was relaxed beforehand in r²SCAN+rVV10 in VASP. The learned potential PET-MAD ranked its faces and endings, and with D3 chose the arrangement, and but for magnetic metals and some other magnets set the film's thinning and inner displacements and each slab's far face, which DFT holds as they are. r²SCAN+rVV10 in our DFT code (PAW, 480 eV, dipole correction) relaxed up to 6 Å on each side of the interface, and the same atoms of each slab alone, for up to three pairs of endings. The values are those of the pair with the highest work of separation less the cost of its two cuts, which is the potential's less what the bare slabs gain in DFT. Band edges are those of the unstrained bulk crystals in HSE06, plus any spin–orbit shift from r²SCAN in VASP, lined up by the atoms' potentials in each slab's middle, and followed to the interface along any field there.", "check_against_measurements": {"summary": "The barriers were compared with published measurements on 249 pairs, whatever face was measured and with a pair's two barriers related by its measured gap, and were 0.45 eV off for electrons and 0.53 for holes (root mean square), with the largest misses on wide gaps. Their differences between two substrates under one metal beat predicting none, though for electrons only narrowly without the gaps of over 5 eV, but those between two metals on one substrate didn't: they were 0.44 eV off against 0.38, though 70% of those measured at 0.2 eV or more had the right sign. The works were compared with those of 62 pairs, mostly from liquid drops on ceramics or glass and then raised by 28% (the median by which the solid metals' calculated surface energies exceed their liquids' measured surface tensions), and were 0.76 J/m² too high on average, most of all on nitrides, SiC and diamond, and their differences were worse than predicting none (1.04 against 0.54 J/m²). The dipole is unchecked. Where two metals' barriers were calculated to differ by 0.65 eV or more, the measured difference was typically a third of that, so a ranking of metals is the calculation's, and may not hold in real contacts. The 25 electron barriers that were calculated at 0.6 eV or less, with 1.5 eV or more for holes, were 0.5 eV too low on average. About a fifth of the library was added after this comparison: most of its magnets, ordered alloys and semimetals, every crystal of over 24 atoms, and those with Pr, Nd or a noble gas. Eleven electron barriers with those metals, seven of them Cr's, were then 0.77 eV off, or 0.43 without Cr on BN, which was 2.2 eV too low. Three more were stopped unfinished.", "properties": {"electron barrier": {"bar": "missed, with an error in a change of substrate of 0.63 eV, against a bar of 0.40 and 1.31 for predicting no change", "least_change_taken_as_resolved": "0.65 eV"}, "hole barrier": {"bar": "missed, with an error in a change of substrate of 0.80 eV, against a bar of 0.40 and 1.71 for predicting no change", "least_change_taken_as_resolved": "0.8 eV"}}, "failed": {"a barrier's change between two metals on one substrate": "an error of 0.44 eV, against a bar of 0.40 and 0.38 for predicting no change", "work of separation": "an error in a change of 1.04 J/m², against a bar of 0.45 and 0.54 for predicting no change"}}, "known_limit": "Against measurements of liquid metals on crystals with a gap, this method's works of separation did worse than predicting no change. They are those of ideal, clean faces, and can be many times the measured ones, above all on diamond, SiC and nitrides.", "warnings": ["Cr₂AlC is taken to have no magnetic order, and so has no spin here, whether or not r²SCAN would give it a moment.", "Only those faces of Bi₂Al₄O₉ that have small cells were tried, so it may have one of lower energy.", "Nothing tests how far the two crystals would react in time, or whether this interface could be grown. Other faces, endings or oxygen contents can give very different values."], "caution": "Some of these results are doubtful; see the notes after them.", "substrate": {"formula": "Bi2Al4O9", "space_group": "Pbam", "lattice_lengths_A": [7.695, 8.102, 5.677], "face": "(010)", "cells_in_the_ending": 1, "outer_planes_before_relaxing": "Bi, O₂ at 0.3 Å, Al at 1.4 Å, O₂ at 2.1 Å", "on_the_relaxed_bare_face": "each element's outermost atom lies at a depth of 0.0 Å for Bi, 0.2 Å for O and 1.5 Å for Al", "hse06_gap_eV": 3.86, "r2scan_rvv10_gap_without_spin_orbit_coupling_eV": 3.17, "spin_orbit_coupling_included": true, "bare_ionisation_energy_eV": 6.43, "bare_electron_affinity_eV": 2.57}, "film": {"formula": "Cr2AlC", "space_group": "P6_3/mmc", "lattice_lengths_A": [2.824, 2.824, 12.603], "face": "(0001)", "cells_in_the_ending": 1, "outer_planes_before_relaxing": "Al, Cr at 2.1 Å", "on_the_relaxed_bare_face": "each element's outermost atom lies at a depth of 0.0 Å for Al, 2.1 Å for Cr and 3.1 Å for C", "note": "The lattice lengths are the unstrained crystal's, and the bare levels the strained film's.", "bare_work_function_eV": 4.54}, "fit": "12 cells of Cr₂AlC(0001) on 2 of Bi₂Al₄O₉(010), with [11-20] along [001], in 87.4 Å² and 246 atoms; the film is strained by +4.9% and +0.5% in the plane and −2.2% along its normal", "values": {"electron_barrier_eV": 1.23, "hole_barrier_eV": 2.63, "work_of_separation_J_per_m2": 2.22, "shortest_distance_across_A": 1.79, "interface_dipole_eV": 0.74}, "standard_errors": {}, "definitions": {"electron_barrier_eV": "The substrate's conduction edge less the Fermi level.", "hole_barrier_eV": "The Fermi level less the substrate's valence edge.", "work_of_separation_J_per_m2": "The energy to part the interface into two relaxed slabs, with the film still strained.", "shortest_distance_across_A": "The shortest distance between an atom of the substrate and one of the film.", "interface_dipole_eV": "How far joining raises the film's levels against the substrate's, from where a common vacuum level puts them."}, "search": ["the learned potential PET-MAD, with D3's dispersion, relaxed 32 placings of 2 pairs of endings, and has a work of separation of 2.03 J/m² for this one", "Bi₂Al₄O₉ ends, before relaxing and in one cell of its face, in Bi, O₂ at 0.3 Å, Al at 1.4 Å, O₂ at 2.1 Å", "Cr₂AlC ends, before relaxing and in one cell of its face, in Al, Cr at 2.1 Å"], "other_endings": ["in the same DFT with Cr₂AlC ending in Cr, C at 1.1 Å, Cr at 2.1 Å, which ranks 0.81 J/m² behind: electron barrier 0.94 eV, hole barrier 2.92 eV, dipole +1.16 eV and work of separation 1.44 J/m², with a bare work function of 4.67 eV for Cr₂AlC and Cr–O nearest across (its joined cell's furthest atom, of Bi, moved 3.14 Å; less sure, for a rearranged joined cell and the start of a reaction or of mixing)"], "bonding": "shortest distance across 1.79 Å (Al–O, the film's atom first); contacts within 1.17 times their covalent radii and 0.7 Å of both atoms' shortest: Al–O 11.4 per nm² at 1.79–2.16 Å, Al–Bi 5.7 per nm² at 2.71–2.79 Å", "structure": {"cell_A": [[5.677, 0.0, 0.0], [0.0, 15.391, 0.0], [0.0, 0.0, 46.08]], "symbols": "Bi O O Al O O Al Al O O O Al Bi O O O O Bi Al O O Al Al O O O Al Bi O O O O Bi Al O O Al Al O O O Al Bi O O O O Bi Al O O Al Al O O O Al Bi O O O O Bi Al O O Al Al O O O Al O O Bi Bi O O Al O O Al Al O O O Al Bi O O O O Bi Al O O Al Al O O O Al Bi O O O O Bi Al O O Al Al O O O Al Bi O O O O Bi Al O O Al Al O O O Al Bi O O O O Bi Al O O Al Al O O O Al O O Bi Cr C Cr Al Cr C Cr Al Cr C Cr Al Cr C Cr Al Cr C Cr Al Cr C Cr Al Cr C Cr Al Cr C Cr Al Cr C Cr Al Cr C Cr Al Cr C Cr Al Cr C Cr Al Cr C Cr Al Cr C Cr Al Cr C Cr Al Cr C Cr Al Cr C Cr Al Cr C Cr Al Cr C Cr Al Cr C Cr Al Cr C Cr Al Cr C Cr Al Cr C Cr Al Cr C Cr Al", "substrate_atoms": 150, "positions_from_the_learned_potential_A": [[5.57, 1.95, 6.59], [1.67, 2.85, 6.83], [4.44, 3.17, 7.76], [2.82, 2.62, 8.12], [2.89, 0.83, 8.41], [0.07, 0.73, 8.34], [4.26, 15.33, 9.28], [1.49, 15.32, 9.27], [2.35, 3.44, 9.59], [0.03, 6.53, 9.73], [2.86, 6.43, 9.65], [2.77, 4.88, 10.49], [0.13, 2.69, 10.48], [1.45, 0.92, 10.83], [4.27, 0.93, 10.82], [4.23, 4.78, 11.52], [1.39, 4.86, 11.61], [5.62, 6.42, 11.88], [2.87, 1.15, 11.9], [2.83, 2.78, 12.53], [0.0, 2.75, 12.66], [1.48, 3.85, 13.22], [4.2, 3.85, 13.22], [2.84, 0.0, 13.22], [0.0, 4.95, 13.77], [2.84, 4.91, 13.92], [2.84, 6.55, 14.53], [0.0, 1.28, 14.55], [1.42, 2.87, 14.89], [4.26, 2.87, 14.89], [4.26, 6.72, 15.6], [1.42, 6.72, 15.6], [0.0, 5.13, 15.93], [2.84, 2.7, 15.95], [2.84, 1.06, 16.56], [0.0, 1.1, 16.71], [4.2, 0.0, 17.27], [1.48, 0.0, 17.27], [2.84, 3.85, 17.27], [0.0, 6.59, 17.82], [2.84, 6.64, 17.97], [2.84, 4.99, 18.58], [0.0, 2.56, 18.61], [1.42, 0.97, 18.94], [4.26, 0.97, 18.94], [4.26, 4.82, 19.65], [1.42, 4.82, 19.65], [0.0, 6.41, 19.98], [2.84, 1.14, 20.01], [2.84, 2.79, 20.61], [0.0, 2.75, 20.76], [1.48, 3.85, 21.32], [4.2, 3.85, 21.32], [2.84, 0.0, 21.32], [5.67, 4.93, 21.9], [2.83, 4.88, 22.01], [2.83, 6.51, 22.57], [5.66, 1.32, 22.63], [1.43, 2.85, 23.0], [4.23, 2.88, 23.03], [4.21, 6.68, 23.66], [1.43, 6.68, 23.65], [5.67, 5.08, 24.09], [2.81, 2.74, 24.13], [2.87, 1.12, 24.83], [0.03, 1.09, 24.78], [4.3, 15.33, 25.23], [1.47, 15.31, 25.24], [2.65, 3.99, 25.36], [5.65, 6.63, 25.89], [2.78, 6.77, 26.13], [2.63, 5.11, 26.67], [3.88, 4.85, 27.97], [1.31, 5.14, 27.94], [4.75, 9.76, 27.17], [5.57, 9.65, 6.59], [1.67, 10.55, 6.83], [4.44, 10.87, 7.76], [2.82, 10.31, 8.12], [2.89, 8.52, 8.41], [0.07, 8.43, 8.34], [4.26, 7.64, 9.28], [1.49, 7.62, 9.27], [2.35, 11.14, 9.59], [0.03, 14.23, 9.73], [2.86, 14.13, 9.65], [2.77, 12.57, 10.49], [0.13, 10.38, 10.48], [1.45, 8.62, 10.83], [4.27, 8.63, 10.82], [4.23, 12.48, 11.52], [1.39, 12.55, 11.61], [5.62, 14.11, 11.88], [2.87, 8.85, 11.9], [2.83, 10.48, 12.53], [0.0, 10.44, 12.66], [1.48, 11.54, 13.22], [4.2, 11.54, 13.22], [2.84, 7.7, 13.22], [0.0, 12.64, 13.77], [2.84, 12.6, 13.92], [2.84, 14.25, 14.53], [0.0, 8.98, 14.55], [1.42, 10.57, 14.89], [4.26, 10.57, 14.89], [4.26, 14.42, 15.6], [1.42, 14.42, 15.6], [0.0, 12.83, 15.93], [2.84, 10.4, 15.95], [2.84, 8.75, 16.56], [0.0, 8.8, 16.71], [4.2, 7.7, 17.27], [1.48, 7.7, 17.27], [2.84, 11.54, 17.27], [0.0, 14.29, 17.82], [2.84, 14.33, 17.97], [2.84, 12.69, 18.58], [0.0, 10.26, 18.61], [1.42, 8.67, 18.94], [4.26, 8.67, 18.94], [4.26, 12.52, 19.65], [1.42, 12.52, 19.65], [0.0, 14.11, 19.98], [2.84, 8.84, 20.01], [2.84, 10.49, 20.61], [0.0, 10.44, 20.76], [1.48, 11.54, 21.32], [4.2, 11.54, 21.32], [2.84, 7.7, 21.32], [0.0, 12.63, 21.91], [2.84, 12.58, 22.01], [2.86, 14.21, 22.58], [0.02, 9.01, 22.65], [1.44, 10.59, 23.03], [4.25, 10.57, 23.01], [4.26, 14.36, 23.67], [1.47, 14.36, 23.68], [0.03, 12.76, 24.08], [2.86, 10.44, 24.12], [2.81, 8.8, 24.81], [0.01, 8.79, 24.79], [4.22, 7.59, 25.24], [1.4, 7.62, 25.22], [2.96, 11.71, 25.37], [0.05, 14.35, 25.96], [2.9, 14.49, 26.14], [3.03, 12.84, 26.65], [4.35, 13.01, 28.02], [1.78, 12.73, 28.02], [0.27, 2.02, 27.23], [1.83, 14.67, 39.49], [1.83, 12.98, 38.54], [0.42, 13.84, 37.47], [1.83, 14.7, 35.4], [0.4, 13.85, 33.3], [1.79, 12.99, 32.27], [1.8, 14.66, 31.17], [0.29, 13.63, 28.9], [3.25, 1.85, 39.49], [3.25, 0.15, 38.54], [1.84, 1.01, 37.47], [3.25, 1.88, 35.4], [1.84, 0.99, 33.29], [3.24, 0.13, 32.22], [3.27, 1.88, 31.23], [1.88, 0.96, 29.2], [4.67, 14.67, 39.49], [4.67, 12.98, 38.54], [3.26, 13.84, 37.47], [4.67, 14.7, 35.4], [3.23, 13.86, 33.3], [4.64, 12.98, 32.28], [4.67, 14.64, 31.19], [3.14, 13.72, 29.28], [0.41, 1.85, 39.49], [0.41, 0.15, 38.54], [4.67, 1.01, 37.47], [0.41, 1.88, 35.4], [4.67, 0.99, 33.29], [0.41, 0.15, 32.24], [0.44, 1.86, 31.25], [4.6, 0.86, 29.27], [1.83, 4.41, 39.49], [1.83, 2.72, 38.54], [0.42, 3.58, 37.47], [1.83, 4.44, 35.4], [0.45, 3.56, 33.33], [1.86, 2.71, 32.28], [1.91, 4.42, 31.29], [0.69, 3.87, 29.19], [3.25, 6.98, 39.49], [3.25, 5.28, 38.54], [1.84, 6.14, 37.47], [3.25, 7.01, 35.4], [1.86, 6.15, 33.33], [3.3, 5.28, 32.3], [3.26, 6.96, 31.22], [1.76, 6.28, 29.27], [4.67, 4.41, 39.49], [4.67, 2.72, 38.54], [3.26, 3.58, 37.47], [4.67, 4.44, 35.4], [3.29, 3.56, 33.33], [4.7, 2.71, 32.28], [4.76, 4.43, 31.27], [3.54, 3.58, 29.29], [0.41, 6.98, 39.49], [0.41, 5.28, 38.54], [4.67, 6.14, 37.47], [0.41, 7.01, 35.4], [4.7, 6.15, 33.33], [0.47, 5.28, 32.3], [0.4, 6.96, 31.23], [4.56, 6.09, 29.21], [1.83, 9.54, 39.49], [1.83, 7.85, 38.54], [0.42, 8.71, 37.47], [1.83, 9.57, 35.4], [0.42, 8.69, 33.34], [1.83, 7.83, 32.27], [1.82, 9.57, 31.28], [0.42, 8.69, 29.28], [3.25, 12.11, 39.49], [3.25, 10.41, 38.54], [1.84, 11.27, 37.47], [3.25, 12.14, 35.4], [1.81, 11.29, 33.34], [3.23, 10.41, 32.33], [3.21, 12.1, 31.29], [1.72, 11.28, 29.29], [4.67, 9.54, 39.49], [4.67, 7.85, 38.54], [3.26, 8.71, 37.47], [4.67, 9.57, 35.4], [3.24, 8.69, 33.34], [4.66, 7.83, 32.3], [4.65, 9.55, 31.34], [3.2, 8.71, 29.23], [0.41, 12.11, 39.49], [0.41, 10.41, 38.54], [4.67, 11.27, 37.47], [0.41, 12.14, 35.4], [4.65, 11.29, 33.35], [0.4, 10.42, 32.32], [0.36, 12.12, 31.23], [4.56, 11.36, 29.31]], "relaxed_positions_A": [[5.57, 1.95, 6.59], [1.67, 2.85, 6.83], [4.44, 3.17, 7.76], [2.82, 2.62, 8.12], [2.89, 0.83, 8.41], [0.07, 0.73, 8.34], [4.26, 15.33, 9.28], [1.49, 15.32, 9.27], [2.35, 3.44, 9.59], [0.03, 6.53, 9.73], [2.86, 6.43, 9.65], [2.77, 4.88, 10.49], [0.13, 2.69, 10.48], [1.45, 0.92, 10.83], [4.27, 0.93, 10.82], [4.23, 4.78, 11.52], [1.39, 4.86, 11.61], [5.62, 6.42, 11.88], [2.87, 1.15, 11.9], [2.83, 2.78, 12.53], [0.0, 2.75, 12.66], [1.48, 3.85, 13.22], [4.2, 3.85, 13.22], [2.84, 0.0, 13.22], [0.0, 4.95, 13.77], [2.84, 4.91, 13.92], [2.84, 6.55, 14.53], [0.0, 1.28, 14.55], [1.42, 2.87, 14.89], [4.26, 2.87, 14.89], [4.26, 6.72, 15.6], [1.42, 6.72, 15.6], [0.0, 5.13, 15.93], [2.84, 2.7, 15.95], [2.84, 1.06, 16.56], [0.0, 1.1, 16.71], [4.2, 0.0, 17.27], [1.48, 0.0, 17.27], [2.84, 3.85, 17.27], [0.0, 6.59, 17.82], [2.84, 6.64, 17.97], [2.84, 4.99, 18.58], [0.0, 2.56, 18.61], [1.42, 0.97, 18.94], [4.26, 0.97, 18.94], [4.26, 4.82, 19.65], [1.42, 4.82, 19.65], [0.0, 6.41, 19.98], [2.84, 1.14, 20.01], [2.84, 2.79, 20.61], [0.0, 2.75, 20.76], [1.48, 3.85, 21.32], [4.2, 3.85, 21.32], [2.84, 0.0, 21.32], [5.67, 4.94, 21.89], [2.83, 4.88, 22.0], [2.83, 6.51, 22.58], [5.64, 1.32, 22.64], [1.42, 2.86, 23.0], [4.21, 2.89, 23.04], [4.21, 6.68, 23.67], [1.43, 6.68, 23.65], [5.67, 5.09, 24.1], [2.79, 2.76, 24.14], [2.85, 1.12, 24.83], [0.0, 1.06, 24.75], [4.28, 15.32, 25.23], [1.45, 15.31, 25.25], [2.62, 4.02, 25.38], [5.65, 6.62, 25.88], [2.77, 6.79, 26.16], [2.58, 5.14, 26.71], [3.81, 4.9, 28.04], [1.25, 5.19, 28.01], [4.79, 9.76, 27.21], [5.57, 9.65, 6.59], [1.67, 10.55, 6.83], [4.44, 10.87, 7.76], [2.82, 10.31, 8.12], [2.89, 8.52, 8.41], [0.07, 8.43, 8.34], [4.26, 7.64, 9.28], [1.49, 7.62, 9.27], [2.35, 11.14, 9.59], [0.03, 14.23, 9.73], [2.86, 14.13, 9.65], [2.77, 12.57, 10.49], [0.13, 10.38, 10.48], [1.45, 8.62, 10.83], [4.27, 8.63, 10.82], [4.23, 12.48, 11.52], [1.39, 12.55, 11.61], [5.62, 14.11, 11.88], [2.87, 8.85, 11.9], [2.83, 10.48, 12.53], [0.0, 10.44, 12.66], [1.48, 11.54, 13.22], [4.2, 11.54, 13.22], [2.84, 7.7, 13.22], [0.0, 12.64, 13.77], [2.84, 12.6, 13.92], [2.84, 14.25, 14.53], [0.0, 8.98, 14.55], [1.42, 10.57, 14.89], [4.26, 10.57, 14.89], [4.26, 14.42, 15.6], [1.42, 14.42, 15.6], [0.0, 12.83, 15.93], [2.84, 10.4, 15.95], [2.84, 8.75, 16.56], [0.0, 8.8, 16.71], [4.2, 7.7, 17.27], [1.48, 7.7, 17.27], [2.84, 11.54, 17.27], [0.0, 14.29, 17.82], [2.84, 14.33, 17.97], [2.84, 12.69, 18.58], [0.0, 10.26, 18.61], [1.42, 8.67, 18.94], [4.26, 8.67, 18.94], [4.26, 12.52, 19.65], [1.42, 12.52, 19.65], [0.0, 14.11, 19.98], [2.84, 8.84, 20.01], [2.84, 10.49, 20.61], [0.0, 10.44, 20.76], [1.48, 11.54, 21.32], [4.2, 11.54, 21.32], [2.84, 7.7, 21.32], [0.0, 12.64, 21.9], [2.84, 12.58, 22.0], [2.85, 14.21, 22.58], [0.01, 9.02, 22.67], [1.45, 10.6, 23.03], [4.25, 10.58, 23.02], [4.24, 14.36, 23.67], [1.47, 14.36, 23.68], [0.02, 12.78, 24.09], [2.86, 10.46, 24.14], [2.82, 8.81, 24.8], [0.01, 8.79, 24.79], [4.22, 7.6, 25.25], [1.4, 7.62, 25.23], [2.96, 11.72, 25.4], [0.03, 14.32, 25.93], [2.89, 14.5, 26.16], [3.05, 12.86, 26.7], [4.37, 13.04, 28.09], [1.81, 12.76, 28.1], [0.38, 2.05, 27.22], [1.88, 14.69, 39.56], [1.88, 13.0, 38.61], [0.46, 13.86, 37.54], [1.87, 14.72, 35.47], [0.45, 13.86, 33.39], [1.85, 13.0, 32.35], [1.86, 14.71, 31.28], [0.3, 13.68, 28.97], [3.3, 1.87, 39.56], [3.3, 0.17, 38.61], [1.88, 1.03, 37.54], [3.29, 1.9, 35.47], [1.89, 1.0, 33.42], [3.29, 0.15, 32.34], [3.32, 1.88, 31.34], [1.86, 1.08, 29.35], [4.72, 14.69, 39.56], [4.72, 13.0, 38.61], [3.3, 13.86, 37.54], [4.71, 14.72, 35.47], [3.28, 13.86, 33.4], [4.69, 13.0, 32.36], [4.71, 14.7, 31.29], [3.17, 13.72, 29.35], [0.46, 1.87, 39.56], [0.46, 0.17, 38.61], [4.72, 1.03, 37.54], [0.46, 1.9, 35.47], [4.71, 1.0, 33.42], [0.45, 0.15, 32.36], [0.48, 1.85, 31.42], [4.76, 1.0, 29.39], [1.88, 4.43, 39.56], [1.88, 2.74, 38.61], [0.46, 3.6, 37.54], [1.87, 4.46, 35.47], [0.48, 3.6, 33.43], [1.91, 2.73, 32.39], [1.93, 4.43, 31.36], [0.71, 3.8, 29.25], [3.3, 7.0, 39.56], [3.3, 5.3, 38.61], [1.88, 6.16, 37.54], [3.29, 7.03, 35.47], [1.9, 6.16, 33.4], [3.33, 5.3, 32.36], [3.3, 7.01, 31.29], [1.82, 6.19, 29.39], [4.72, 4.43, 39.56], [4.72, 2.74, 38.61], [3.3, 3.6, 37.54], [4.71, 4.46, 35.47], [3.33, 3.59, 33.42], [4.74, 2.73, 32.39], [4.78, 4.44, 31.34], [3.54, 3.58, 29.33], [0.46, 7.0, 39.56], [0.46, 5.3, 38.61], [4.72, 6.16, 37.54], [0.46, 7.03, 35.47], [4.73, 6.16, 33.4], [0.49, 5.3, 32.37], [0.44, 7.01, 31.31], [4.62, 6.04, 29.26], [1.88, 9.56, 39.56], [1.88, 7.87, 38.61], [0.46, 8.73, 37.54], [1.87, 9.59, 35.47], [0.46, 8.7, 33.44], [1.87, 7.85, 32.36], [1.86, 9.58, 31.37], [0.4, 8.76, 29.41], [3.3, 12.13, 39.56], [3.3, 10.43, 38.61], [1.88, 11.29, 37.54], [3.29, 12.16, 35.47], [1.85, 11.3, 33.42], [3.27, 10.43, 32.42], [3.26, 12.12, 31.36], [1.77, 11.3, 29.36], [4.72, 9.56, 39.56], [4.72, 7.87, 38.61], [3.3, 8.73, 37.54], [4.71, 9.59, 35.47], [3.27, 8.7, 33.44], [4.71, 7.85, 32.39], [4.7, 9.56, 31.44], [3.31, 8.82, 29.38], [0.46, 12.13, 39.56], [0.46, 10.43, 38.61], [4.72, 11.29, 37.54], [0.46, 12.16, 35.47], [4.7, 11.31, 33.44], [0.44, 10.44, 32.4], [0.42, 12.13, 31.32], [4.61, 11.35, 29.4]], "largest_force_eV_per_A": 0.038}, "notes_on_the_results": {"warnings": ["The joined cell has rearranged, moving an atom of Bi in Bi₂Al₄O₉ by 3.6 Å, and another search could end elsewhere.", "The crystals have begun to react or mix, and the values include that. These atoms have lost at least half of their shortest bonds to their own crystal, and are bonded to the other: 2 Bi of Bi₂Al₄O₉ (from O to Al)."]}, "run_times": ["structure search with the learned potential PET-MAD and D3 (246 atoms): 688 s on 16 vCPUs (AMD EPYC).", "r²SCAN+rVV10 potentials and edges of a bulk crystal in our DFT code (30 atoms): 7 s on 16 vCPUs (AMD EPYC).", "HSE06 band edges of a bulk crystal in our DFT code (30 atoms): 16 s on 60 vCPUs (AMD EPYC).", "r²SCAN+rVV10 relaxation of a slab in our DFT code, 5 runs (96 to 246 atoms): 191 to 3,349 s each on 16 vCPUs (AMD EPYC, Intel Xeon).", "r²SCAN+rVV10 single point of a slab in our DFT code, 5 runs (96 to 246 atoms): 74 to 726 s each on 16 vCPUs (AMD EPYC, Intel Xeon)."]}